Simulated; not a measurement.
{"title": "Diffusion of H through fcc Co, as an interstitial", "series": ["H in elemental metals, between the sites", "Light impurities in fcc Co, between the sites"], "method": "Plane-wave PAW DFT in VASP 6.6.1, in a neutral periodic cell of the ideal crystal, of fixed size, with no spin–orbit coupling. The crystal is treated as wholly ferromagnetic, even above its Curie point, and RPBE leads since r²SCAN overstates such metals' magnetism. No other magnetic order was tried. The learned potentials PET-OMat-S 1.0 and PET-MAD-S 1.6 proposed structures and shaped the optimiser's steps, and give none of the values. RPBE relaxed them with quicker settings: a coarse 2×2×2 k-mesh, a smearing of 0.2 eV, a cutoff of 400 eV, and softer PAW datasets, some with fewer semicore shells. Those also gave the guest's force constants, by central differences with the host held still. Its final energies are single points at 500 eV, with the recommended or harder datasets, on a 6×6×6 mesh in the coarse mesh's density (Harris's energy), extrapolated from a smearing of 0.1 eV to none. For those each structure was given any symmetry that it had within 0.1 Å, and stretched to those datasets' lattice, which was relaxed at 800 eV. r²SCAN and PBEsol gave single points at those structures on the coarse mesh, stretched to each one's own lattice, and take RPBE's correction for the mesh and its force constants. Each relaxed its own gases and elements.", "search": "Between them the potentials found 9 forms and tried 43 paths. RPBE's runs on those that could matter numbered 3 for single points, 2 for relaxations and 1 for searches for saddles. Each new saddle that converged was followed down to its ends. Twenty random cases were searched again, harder and from another seed but with the same potentials. They gave no path that was over 0.02 eV (1%) lower. The guest may push out a host atom that stays near, but the crystal has no other defect. In a real film, grain boundaries are often much faster than the lattice.", "definitions": "A migration barrier is the highest saddle of the lowest path found on which the guest can travel without end in those directions, over its lowest form. Directions are on the conventional cell's three axes. The diffusivity is a lone interstitial's, from harmonic transition-state theory for each hop found, summed over the crystal's network of them. It counts only the guest's own vibrations, and leaves out the host's, tunnelling, recrossing, expansion, melting and changes of phase. The theory fails where a barrier is under a few kT, and an error of 0.1 eV is 0.75 decades at 400 °C. The activation energy and D₀ are those of the tangent to ln D against 1/kT. The permeability is the interstitials' steady flux times a film's thickness, with 1 bar of each named gas on one side and no guest on the other. It assumes a dilute solution, surfaces in equilibrium with the gases, and that no compound of the guest forms, so under a reactive gas it's only a coefficient, to be scaled down to the guest's real activity. A relaxation volume is the defect's swelling of the crystal at a fixed shape: the rise in the cell's pressure times its volume, over the bulk modulus for an even scaling of the perfect crystal. A free crystal's can differ much where the crystal is anisotropic or its atoms shift under pressure, and a small one even in sign. The strain energy is roughly what the even swelling would release, and hasn't been taken off.", "known_errors": "The main method was set against measurements of hydrogen in metals: 7 activation energies were off by 22% on average (0.05 eV, at worst 0.19, and 5 too high), and their changes between hosts by 44%, with the right sign in 11 of the 12 large ones; 6 diffusivities were off by 0.3 decades on average (at worst 0.6, and 4 too high). That missed our marks for the activation energies. Any other quantity here is unchecked. In tests, a still finer mesh moved barriers by up to 0.04 eV (3%) in eight cases, harder datasets at 600 eV by up to 0.01 eV (1%) in six, and a self-consistent density by as much in five. The fine mesh's own correction can be 0.2 eV (about 10%), so the path that the coarse one chose may not be quite the lowest. The cell's size wasn't tested. Relaxation volumes come from the coarse mesh, and were up to 12% off for five interstitials, and probably about 20% for copper's vacancy, though one doubtful test gave 50%. A hop that seemed to lie well under the highest had only one single point, which can miss its top.", "host": {"name": "fcc Co", "structure": "face-centred cubic", "space_group": "Fm-3m (225)", "RPBE lattice constants, Å": [3.554, 3.554, 3.554], "RPBE bulk modulus, under a uniform stretch with no relaxation, GPa": 189, "supercell": "108 sites, about 10 Å or more from their images", "moment, μB per atom": {"RPBE": 1.71, "r²SCAN": 1.88, "PBEsol": 1.6}}, "traps": "In RPBE, a vacancy binds this guest by 0.24 eV. Such traps lower the effective diffusivity, but not the steady permeation by interstitials.", "values": {"migration barrier in all three dimensions, eV": {"static": {"RPBE": 0.44, "r²SCAN": 0.57, "PBEsol": 0.53}, "with zero-point energies": {"RPBE": 0.47, "r²SCAN": 0.61, "PBEsol": 0.56}}, "agreement": "RPBE, r²SCAN and PBEsol put the lowest static barrier from 0.44 to 0.57 eV, a spread of 30% of RPBE's value.", "diffusivity": {"log₁₀ D, with D in m²/s": {"100 °C": {"RPBE": -12.7, "r²SCAN": -14.6, "PBEsol": -14.0}, "400 °C": {"RPBE": -9.8, "r²SCAN": -10.8, "PBEsol": -10.5}, "800 °C": {"RPBE": -8.5, "r²SCAN": -9.1, "PBEsol": -8.9}}, "activation energy at 400 °C, eV": {"RPBE": 0.48, "r²SCAN": 0.62, "PBEsol": 0.58}, "log₁₀ D₀ at 400 °C, with D₀ in m²/s": {"RPBE": -6.2, "r²SCAN": -6.2, "PBEsol": -6.2}}, "RPBE's diffusivity of deuterium over that of H": {"100 °C": 1.16, "400 °C": 0.87, "800 °C": 0.78}, "log₁₀ of the permeability, in atoms m⁻¹ s⁻¹": {"under H₂": {"100 °C": {"RPBE": 9.0, "r²SCAN": 6.1, "PBEsol": 13.1}, "400 °C": {"RPBE": 13.6, "r²SCAN": 12.0, "PBEsol": 15.9}, "800 °C": {"RPBE": 15.8, "r²SCAN": 14.8, "PBEsol": 17.3}}}}, "the lowest form, in RPBE": {"form": "The guest lies 1.78 Å from the nearest site, which is one of Co.", "guest's nearest atoms' distances, Å": {"Co": [1.82, 1.82, 1.82, 1.82, 1.82, 1.82]}, "guest's Bader charge, e": -0.28, "guest's Bader volume, Å³": 2.8, "guest's moment, μB": -0.02, "change in the cell's moment, μB": -0.8, "quanta of the guest's vibrations, meV": [105, 105, 105], "relaxation volume, Å³": 1.5, "strain energy of the fixed cell, eV": 0.0, "atoms around the guest (x y z from it, Å)": "Co 0.00 0.00 -1.82; Co 0.00 0.00 1.82; Co -1.82 0.00 0.00; Co 1.82 0.00 0.00; Co 0.00 -1.82 0.00; Co 0.00 1.82 0.00; Co -1.78 -1.78 -1.78; Co -1.78 1.78 -1.78; Co 1.78 -1.78 -1.78; Co 1.78 1.78 -1.78; Co -1.78 -1.78 1.78; Co -1.78 1.78 1.78; Co 1.78 -1.78 1.78; Co 1.78 1.78 1.78"}, "the highest saddle for travel in all three dimensions, in RPBE": {"on a hop in which": "the guest moves 1.54 Å", "form": "The guest lies 1.45 Å from the nearest site, which is one of Co.", "guest's nearest atoms' distances, Å": {"Co": [1.59, 1.59, 1.59]}, "guest's Bader charge, e": -0.28, "guest's Bader volume, Å³": 3.0, "guest's moment, μB": -0.02, "change in the cell's moment, μB": -0.8, "quanta of the guest's vibrations across the path, meV": [193, 193], "relaxation volume, Å³": 2.7, "strain energy of the fixed cell, eV": 0.0, "atoms around the guest (x y z from it, Å)": "Co -0.61 -0.61 1.34; Co 1.34 -0.61 -0.61; Co -0.61 1.34 -0.61; Co 1.22 1.22 1.22; Co -0.55 -0.55 -2.33; Co -2.33 -0.55 -0.55; Co -0.55 -2.33 -0.55; Co 1.24 1.24 -2.33; Co -2.33 1.24 1.24; Co 1.24 -2.33 1.24; Co 1.23 -0.55 3.01; Co -0.55 1.23 3.01; Co 3.01 -0.55 1.23; Co -0.55 3.01 1.23; Co 3.01 1.23 -0.55; Co 1.23 3.01 -0.55"}, "path": {"about": "These hops can be repeated without end, with any steps between forms that differ by under 0.35 Å, which are taken to have no barrier and aren't listed. Energies here are RPBE's with the quicker settings, which can be 0.1 eV or more off, over form A, which is the lowest. A form with no energy wasn't fully relaxed in DFT, and its shape may be a learned potential's.", "forms": {"A": {"energy, eV": 0.0, "form": "The guest lies 1.78 Å from the nearest site, which is one of Co.", "guest's nearest atoms' distances, Å": {"Co": [1.82, 1.82, 1.82, 1.82, 1.82, 1.82]}}, "B": {"energy, eV": 0.26, "form": "The guest lies 1.54 Å from the nearest site, which is one of Co.", "guest's nearest atoms' distances, Å": {"Co": [1.64, 1.64, 1.64, 1.64]}}}, "hops": [{"from": "A", "to": "B", "in which": "the guest moves 1.54 Å", "top, eV": 0.43}, {"from": "B", "to": "A", "in which": "the guest moves 1.54 Å", "top, eV": 0.43}]}, "run_times": ["a perfect crystal, relaxed in r²SCAN in VASP, 2 runs (1 to 2 atoms): 142 to 189 s each on 32 vCPUs (AMD EPYC, Intel Xeon).", "a perfect crystal, relaxed in PBEsol in VASP, 2 runs (1 to 2 atoms): 55 to 140 s each on 32 vCPUs (AMD EPYC).", "a perfect crystal, relaxed in RPBE in VASP, 3 runs (1 to 2 atoms): 42 to 172 s each on 32 vCPUs (AMD EPYC).", "a reference gas, relaxed in r²SCAN in VASP, with its vibrations (2 atoms): 197 s on 16 vCPUs (AMD EPYC).", "a reference gas, relaxed in PBEsol in VASP, with its vibrations (2 atoms): 195 s on 16 vCPUs (AMD EPYC).", "a reference gas, relaxed in RPBE in VASP, with its vibrations (2 atoms): 90 s on 16 vCPUs (AMD EPYC).", "single points in RPBE in VASP, with Bader charges by critic2, and RPBE's levels on the fine mesh, 3 runs (108 to 109 atoms): 2,041 to 3,916 s each on 32 vCPUs (AMD EPYC).", "a r²SCAN single point in VASP, on the coarse mesh, 3 runs (108 to 109 atoms): 3,872 to 5,519 s each on 16 vCPUs (AMD EPYC, Intel Xeon).", "a PBEsol single point in VASP, on the coarse mesh, 3 runs (108 to 109 atoms): 1,249 to 1,952 s each on 16 vCPUs (AMD EPYC, Intel Xeon).", "a search for forms and paths with the learned potential PET-OMat-S 1.0, which only proposes structures (109 atoms): 286 s on 8 vCPUs (AMD EPYC).", "a search for forms and paths with the learned potential PET-MAD-S 1.6, which only proposes structures (109 atoms): 734 s on 8 vCPUs (AMD EPYC).", "the choice of the next runs, with any further paths from the learned potential PET-OMat-S 1.0, 3 runs: 3 s each on 4 vCPUs (AMD EPYC, Intel Xeon).", "a RPBE single point in VASP, to screen a proposed structure, 3 runs (109 atoms): 1,124 to 1,627 s each on 16 vCPUs (AMD EPYC).", "a RPBE relaxation in VASP, with the guest's force constants, 2 runs (109 atoms): 2,064 to 2,300 s each on 32 vCPUs (AMD EPYC).", "a RPBE search for a saddle in VASP, with the guest's force constants and a descent to its ends (109 atoms): 4,908 s on 32 vCPUs (AMD EPYC)."]}